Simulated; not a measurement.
{"formula": "SrMn6Ge6", "space_group": "Cmmm", "property": "orbital make-up of the electronic states", "method": {"name": "r²SCAN, with Löwdin's projections of the states", "program": "our DFT code", "known_error": "In our tests on 61 crystals, our DFT code and VASP agreed within 0.05 eV on a centre and 1 point on a share nine times in ten, but another choice of orbitals often changes a share by 10 to 60% of itself, and typically moves a centre by 0.1 eV, or by 0.3 for an early metal's d and 0.7 for a metal's p."}, "notes": ["Our DFT code projects the states on free atoms' orbitals, made orthogonal by Löwdin's method, and our own script averages over energy, so counts and shares are approximate.", "A shell's centre is the mean energy of the middle 80% of its filled states, over all its element's atoms, and its marks are the means around their 10% and 90% points. Its count includes its share of the bonds, so a formally empty shell has one too.", "Energies are from the Fermi level, and states are counted down to −12 eV, or −17 for Ge 4s and Ge 4p. A shell may have gaps between its marks, so its centre is a mean and needn't be a level. Weight in a distant band can pull a mark far out, and the centre too.", "Densities of states are of both spins, and are converged to about 5%, except beside narrow peaks and in dips. Those at the Fermi level are averaged over about 0.1 eV, so beside a steep edge they take in its tail.", "The rest of the states lies in shells that aren't named, such as most elements' outer s, or in no orbital, as between the atoms. Most metals' empty p shells aren't projected on, so their neighbours' counts and shares take in part of that weight.", "The empty d shell of Sr is projected on for the shares, and not for the counts.", "The d shell of Sr is wide enough to take in part of the neighbours' states, so its weight at the Fermi level can be too high.", "The remaining notes are on the crystal's structure and ground state.", "r²SCAN can give a metal moments that are too large, or that the real one lacks, and can choose the wrong order.", "r²SCAN's large moments on Mn made several metals' volumes over 5% too large in our tests."], "caution": "The crystal's structure or ground state is in some doubt; see the notes after the results.", "values": {"filled_shells": {"Mn 3d": {"electrons_per_atom": 5.6, "centre_eV": -3.09, "lower_mark_eV": -4.6, "upper_mark_eV": -1.0}, "Ge 4s": {"electrons_per_atom": 1.6, "centre_eV": -8.75, "lower_mark_eV": -10.9, "upper_mark_eV": -3.8}, "Ge 4p": {"electrons_per_atom": 3.2, "centre_eV": -3.19, "lower_mark_eV": -6.6, "upper_mark_eV": -0.9}}, "states_at_the_fermi_level_per_eV_per_atom": 0.52, "mean_states_per_eV_per_atom_in_ranges_from_the_fermi_level": {"−1.5 to 0 eV": 0.52, "−0.3 to 0 eV": 0.49, "0 to 0.3 eV": 0.56, "0 to 1.5 eV": 0.63}, "shares_at_the_fermi_level_percent": {"Mn 3d": 60, "Ge 4p": 27, "Sr 4d": 4, "Ge 4s": 2, "the rest": 7}, "states_at_the_fermi_level_per_eV_per_atom_of_its_element": {"Sr 4d": 0.28, "Mn 3d": 0.68, "Ge 4s": 0.028, "Ge 4p": 0.3}}, "structure": {"cell": {"a": 5.556, "b": 9.629, "c": 8.237}, "sites": [["Sr", "2a", 0, 0, 0], ["Mn", "4l", 0, 0.5, 0.2659], ["Mn", "8m", 0.25, 0.25, 0.2521], ["Ge", "4i", 0, 0.3387, 0], ["Ge", "4j", 0, 0.3206, 0.5], ["Ge", "4k", 0, 0, 0.3507]], "relaxed_in": "r²SCAN", "starting_structure": "a guess, made by putting other elements into another crystal's structure, and relaxing or resizing it with learned potentials"}, "ground_state": {"method": "r²SCAN", "program": "our DFT code", "energy_above_hull_meV_per_atom": 128, "magnetic_order": "antiferromagnetic"}, "notes_on_the_results": {"notes": ["Within 1.5 eV of the Fermi level the density of states, per eV and atom and averaged over about 0.1 eV, is highest (0.86) at +1.00 eV. Within 1.5 eV of the Fermi level it is lowest (0.39) at −0.40 eV.", "The remaining notes are on the crystal's structure and ground state.", "The crystal's relaxation began in space group P6/mmm with 13 atoms in the primitive cell, and didn't keep that symmetry.", "A non-collinear magnetic order, of which none was calculated, is likely to be lower."]}, "run_times": {"this_property": ["Our DFT code, r²SCAN single point with density of states, 2 runs (26 atoms, 192 k-points, 784-point k-mesh for the density of states, spin-polarised): 8.8 to 14 min each on 16 vCPUs (Intel Xeon).", "Of these, the runs added for the analysis of the shells (methods run: r²SCAN) used 3.8 vCPU-hours.", "Of these, the runs added for the analysis of the Fermi level (methods run: r²SCAN) used 2.4 vCPU-hours.", "A calculation may also rest on runs that weren't added for it."]}}